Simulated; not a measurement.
{"material": "I4/m Ti₅Te₄(100) on Pbcn MgTe₂O₅(001)", "family": "metals on semiconductors and insulators", "design": {"substrate": "MgTe2O5", "film": "Ti5Te4", "fit": 1}, "method": "One abrupt interface between two stoichiometric slabs in vacuum, at 0 K, with the film strained to the substrate. Indices are on the axes of each space group's standard setting. Each crystal was relaxed beforehand in r²SCAN+rVV10 in VASP. The learned potential PET-MAD ranked its faces and endings, and with D3 chose the arrangement, and but for magnetic metals and some other magnets set the film's thinning and inner displacements and each slab's far face, which DFT holds as they are. r²SCAN+rVV10 in our DFT code (PAW, 480 eV, dipole correction) relaxed up to 6 Å on each side of the interface, and the same atoms of each slab alone, for up to three pairs of endings. The values are those of the pair with the highest work of separation less the cost of its two cuts, which is the potential's less what the bare slabs gain in DFT. Band edges are those of the unstrained bulk crystals in HSE06, plus any spin–orbit shift from r²SCAN in VASP, lined up by the atoms' potentials in each slab's middle, and followed to the interface along any field there.", "check_against_measurements": {"summary": "The barriers were compared with published measurements on 249 pairs, whatever face was measured and with a pair's two barriers related by its measured gap, and were 0.45 eV off for electrons and 0.53 for holes (root mean square), with the largest misses on wide gaps. Their differences between two substrates under one metal beat predicting none, though for electrons only narrowly without the gaps of over 5 eV, but those between two metals on one substrate didn't: they were 0.44 eV off against 0.38, though 70% of those measured at 0.2 eV or more had the right sign. The works were compared with those of 62 pairs, mostly from liquid drops on ceramics or glass and then raised by 28% (the median by which the solid metals' calculated surface energies exceed their liquids' measured surface tensions), and were 0.76 J/m² too high on average, most of all on nitrides, SiC and diamond, and their differences were worse than predicting none (1.04 against 0.54 J/m²). The dipole is unchecked. Where two metals' barriers were calculated to differ by 0.65 eV or more, the measured difference was typically a third of that, so a ranking of metals is the calculation's, and may not hold in real contacts. The 25 electron barriers that were calculated at 0.6 eV or less, with 1.5 eV or more for holes, were 0.5 eV too low on average. About a fifth of the library was added after this comparison: most of its magnets, ordered alloys and semimetals, every crystal of over 24 atoms, and those with Pr, Nd or a noble gas. Eleven electron barriers with those metals, seven of them Cr's, were then 0.77 eV off, or 0.43 without Cr on BN, which was 2.2 eV too low. Three more were stopped unfinished.", "properties": {"electron barrier": {"bar": "missed, with an error in a change of substrate of 0.63 eV, against a bar of 0.40 and 1.31 for predicting no change", "least_change_taken_as_resolved": "0.65 eV"}, "hole barrier": {"bar": "missed, with an error in a change of substrate of 0.80 eV, against a bar of 0.40 and 1.71 for predicting no change", "least_change_taken_as_resolved": "0.8 eV"}}, "failed": {"a barrier's change between two metals on one substrate": "an error of 0.44 eV, against a bar of 0.40 and 0.38 for predicting no change", "work of separation": "an error in a change of 1.04 J/m², against a bar of 0.45 and 0.54 for predicting no change"}}, "known_limit": "Against measurements of liquid metals on crystals with a gap, this method's works of separation did worse than predicting no change. They are those of ideal, clean faces, and can be many times the measured ones, above all on diamond, SiC and nitrides.", "warnings": ["Only those faces of MgTe₂O₅ that have small cells were tried, so it may have one of lower energy.", "Nothing tests how far the two crystals would react in time, or whether this interface could be grown. Other faces, endings or oxygen contents can give very different values."], "caution": "Some of these results are doubtful; see the notes after them.", "substrate": {"formula": "MgTe2O5", "space_group": "Pbcn", "lattice_lengths_A": [7.217, 10.587, 5.939], "face": "(001)", "cells_in_the_ending": 1, "outer_planes_before_relaxing": "Te₂O₂, O₂ at 1.1 Å, Mg₂O₂ at 1.5 Å, O₂ at 1.8 Å (the cut goes through a plane of Te₄O₂, and leaves it partly filled, with Te₂O₂)", "on_the_relaxed_bare_face": "each element's outermost atom lies at a depth of 0.0 Å for Te, 0.4 Å for O and 1.5 Å for Mg", "hse06_gap_eV": 3.27, "r2scan_rvv10_gap_without_spin_orbit_coupling_eV": 2.68, "spin_orbit_coupling_included": true, "bare_ionisation_energy_eV": 5.12, "bare_electron_affinity_eV": 1.85}, "film": {"formula": "Ti5Te4", "space_group": "I4/m", "lattice_lengths_A": [10.152, 10.152, 3.738], "face": "(100)", "cells_in_the_ending": 1, "outer_planes_before_relaxing": "Te, Ti at 0.9 Å, Ti at 1.6 Å, Te at 2.2 Å", "on_the_relaxed_bare_face": "each element's outermost atom lies at a depth of 0.0 Å for Te and 1.2 Å for Ti", "note": "The lattice lengths are the unstrained crystal's, and the bare levels the strained film's.", "bare_work_function_eV": 3.71}, "fit": "2 cells of Ti₅Te₄(100) on 1 of MgTe₂O₅(001), with [001] along [100], in 76.4 Å² and 166 atoms; the film is strained by +4.3% and −3.5% in the plane and −1.1% along its normal", "values": {"electron_barrier_eV": 0.99, "hole_barrier_eV": 2.28, "work_of_separation_J_per_m2": 0.37, "shortest_distance_across_A": 1.89, "interface_dipole_eV": 0.87}, "standard_errors": {}, "definitions": {"electron_barrier_eV": "The substrate's conduction edge less the Fermi level.", "hole_barrier_eV": "The Fermi level less the substrate's valence edge.", "work_of_separation_J_per_m2": "The energy to part the interface into two relaxed slabs, with the film still strained.", "shortest_distance_across_A": "The shortest distance between an atom of the substrate and one of the film.", "interface_dipole_eV": "How far joining raises the film's levels against the substrate's, from where a common vacuum level puts them."}, "search": ["the learned potential PET-MAD, with D3's dispersion, relaxed 32 placings, and has a work of separation of 0.51 J/m² for this one", "MgTe₂O₅ ends, before relaxing and in one cell of its face, in Te₂O₂, O₂ at 1.1 Å, Mg₂O₂ at 1.5 Å, O₂ at 1.8 Å (the cut goes through a plane of Te₄O₂, and leaves it partly filled, with Te₂O₂)", "Ti₅Te₄ ends, before relaxing and in one cell of its face, in Te, Ti at 0.9 Å, Ti at 1.6 Å, Te at 2.2 Å"], "other_endings": [], "bonding": "shortest distance across 1.89 Å (Ti–O, the film's atom first); contacts within 1.17 times their covalent radii and 0.7 Å of both atoms' shortest: Ti–O 1.3 per nm² at 1.89 Å, Ti–Te 1.3 per nm² at 2.73 Å, Te–Mg 1.3 per nm² at 3.20 Å", "structure": {"cell_A": [[7.217, 0.0, 0.0], [0.0, 10.587, 0.0], [0.0, 0.0, 51.2]], "symbols": "Te Te O O O O Mg Mg O O O O O O Te Te Te Te O O O O Mg Mg O O O O O O Te Te Te Te O O O O Mg Mg O O O O O O Te Te Te Te O O O O Mg Mg O O O O O O Te Te Te Te O O O O Mg Mg O O O O O O Te Te Te Te O O O O Mg Mg O O O O O O Te Te Te Te O O O O Mg Mg O O O O O O Te Te Te Ti Ti Te Ti Te Ti Ti Te Te Ti Ti Te Ti Te Ti Ti Te Te Ti Ti Te Ti Te Ti Ti Te Te Ti Ti Te Ti Te Ti Ti Te Te Ti Ti Te Ti Te Ti Ti Te Te Ti Ti Te Ti Te Ti Ti Te", "substrate_atoms": 112, "positions_from_the_learned_potential_A": [[4.75, 9.12, 6.64], [6.07, 3.82, 6.64], [6.33, 9.99, 6.98], [4.5, 4.7, 6.98], [4.92, 7.53, 7.63], [5.9, 2.23, 7.63], [0.07, 0.66, 8.18], [3.53, 5.96, 8.18], [0.08, 4.67, 7.86], [3.53, 9.96, 7.86], [1.46, 2.1, 8.39], [2.14, 7.39, 8.39], [2.52, 4.59, 9.22], [1.08, 9.88, 9.22], [0.97, 3.57, 9.4], [2.63, 8.86, 9.41], [6.29, 6.94, 9.5], [4.53, 1.65, 9.5], [4.69, 6.04, 9.83], [6.14, 0.74, 9.83], [5.9, 8.44, 10.57], [4.93, 3.15, 10.57], [0.02, 9.98, 10.99], [3.59, 4.69, 10.99], [0.02, 5.95, 10.95], [3.59, 0.65, 10.95], [2.18, 3.14, 11.38], [1.42, 8.43, 11.38], [1.07, 0.7, 12.16], [2.53, 5.99, 12.16], [2.65, 1.64, 12.42], [0.96, 6.93, 12.42], [4.57, 8.95, 12.49], [6.26, 3.65, 12.49], [6.14, 9.89, 12.75], [4.68, 4.6, 12.75], [4.99, 7.46, 13.54], [5.84, 2.17, 13.54], [0.0, 0.6, 13.94], [3.61, 5.89, 13.94], [0.0, 4.64, 13.94], [3.61, 9.94, 13.94], [1.38, 2.17, 14.33], [2.23, 7.46, 14.33], [2.53, 4.6, 15.13], [1.07, 9.89, 15.13], [0.96, 3.65, 15.39], [2.65, 8.95, 15.39], [6.26, 6.93, 15.46], [4.57, 1.64, 15.46], [4.68, 5.99, 15.72], [6.14, 0.7, 15.72], [5.84, 8.42, 16.51], [4.99, 3.13, 16.51], [0.0, 9.99, 16.91], [3.61, 4.7, 16.91], [0.0, 5.94, 16.91], [3.61, 0.65, 16.91], [2.23, 3.13, 17.3], [1.38, 8.42, 17.3], [1.07, 0.7, 18.1], [2.53, 5.99, 18.1], [2.65, 1.64, 18.36], [0.96, 6.93, 18.36], [4.57, 8.95, 18.43], [6.26, 3.65, 18.43], [6.14, 9.89, 18.69], [4.68, 4.6, 18.69], [4.99, 7.46, 19.48], [5.84, 2.17, 19.48], [0.0, 0.6, 19.88], [3.61, 5.89, 19.88], [0.0, 4.64, 19.88], [3.61, 9.94, 19.88], [1.38, 2.17, 20.27], [2.23, 7.46, 20.27], [2.53, 4.6, 21.07], [1.07, 9.89, 21.07], [0.96, 3.65, 21.33], [2.65, 8.95, 21.33], [6.26, 6.93, 21.4], [4.57, 1.64, 21.4], [4.68, 5.98, 21.66], [6.15, 0.71, 21.65], [5.77, 8.48, 22.37], [5.03, 3.14, 22.44], [7.21, 10.0, 22.82], [3.63, 4.68, 22.83], [7.17, 5.97, 22.94], [3.66, 0.69, 22.99], [2.32, 3.15, 23.27], [1.29, 8.44, 23.31], [1.03, 0.81, 24.05], [2.6, 6.04, 23.97], [2.67, 1.66, 24.36], [0.97, 6.92, 24.36], [4.58, 8.9, 24.25], [6.27, 3.5, 24.36], [6.02, 10.03, 24.43], [4.74, 4.55, 24.67], [5.29, 7.47, 25.2], [5.77, 2.09, 25.45], [7.06, 0.5, 25.69], [3.93, 6.13, 25.47], [0.23, 4.33, 25.89], [3.65, 9.97, 25.84], [0.9, 1.64, 26.95], [2.59, 7.41, 26.22], [2.2, 3.82, 27.89], [0.78, 9.47, 26.43], [0.39, 3.31, 27.51], [2.46, 9.09, 27.07], [4.44, 5.21, 44.56], [6.24, 6.93, 43.36], [6.24, 4.13, 42.75], [4.44, 8.74, 42.3], [4.44, 5.86, 41.6], [4.44, 2.87, 41.09], [6.24, 7.86, 40.35], [6.24, 4.53, 39.75], [6.24, 10.51, 39.48], [4.44, 6.45, 38.76], [4.44, 1.79, 38.54], [4.44, 9.14, 37.92], [6.24, 3.42, 37.23], [6.24, 0.54, 36.63], [6.24, 8.25, 36.03], [4.44, 2.52, 35.34], [0.83, 9.88, 34.71], [4.45, 5.24, 34.51], [6.24, 1.16, 33.77], [6.26, 7.14, 33.51], [6.2, 3.83, 32.88], [4.43, 8.8, 32.22], [4.44, 5.76, 31.66], [4.42, 2.93, 30.88], [6.13, 7.5, 30.56], [6.34, 4.65, 29.9], [4.46, 6.31, 28.72], [0.83, 5.21, 44.56], [2.63, 6.93, 43.36], [2.63, 4.13, 42.75], [0.83, 8.74, 42.3], [0.83, 5.86, 41.6], [0.83, 2.87, 41.09], [2.63, 7.86, 40.35], [2.63, 4.53, 39.75], [2.64, 10.51, 39.48], [0.83, 6.45, 38.76], [0.83, 1.79, 38.54], [0.83, 9.14, 37.92], [2.63, 3.42, 37.23], [2.63, 0.54, 36.63], [2.64, 8.25, 36.03], [0.83, 2.52, 35.34], [4.44, 9.88, 34.71], [0.83, 5.19, 34.48], [2.64, 1.15, 33.78], [2.61, 7.11, 33.5], [2.69, 3.81, 32.94], [0.84, 8.78, 32.13], [0.85, 5.78, 31.65], [0.86, 2.87, 31.07], [2.73, 7.52, 30.52], [2.52, 4.54, 29.61], [0.77, 6.59, 28.81]], "relaxed_positions_A": [[4.75, 9.12, 6.64], [6.07, 3.82, 6.64], [6.33, 9.99, 6.98], [4.5, 4.7, 6.98], [4.92, 7.53, 7.63], [5.9, 2.23, 7.63], [0.07, 0.66, 8.18], [3.53, 5.96, 8.18], [0.08, 4.67, 7.86], [3.53, 9.96, 7.86], [1.46, 2.1, 8.39], [2.14, 7.39, 8.39], [2.52, 4.59, 9.22], [1.08, 9.88, 9.22], [0.97, 3.57, 9.4], [2.63, 8.86, 9.41], [6.29, 6.94, 9.5], [4.53, 1.65, 9.5], [4.69, 6.04, 9.83], [6.14, 0.74, 9.83], [5.9, 8.44, 10.57], [4.93, 3.15, 10.57], [0.02, 9.98, 10.99], [3.59, 4.69, 10.99], [0.02, 5.95, 10.95], [3.59, 0.65, 10.95], [2.18, 3.14, 11.38], [1.42, 8.43, 11.38], [1.07, 0.7, 12.16], [2.53, 5.99, 12.16], [2.65, 1.64, 12.42], [0.96, 6.93, 12.42], [4.57, 8.95, 12.49], [6.26, 3.65, 12.49], [6.14, 9.89, 12.75], [4.68, 4.6, 12.75], [4.99, 7.46, 13.54], [5.84, 2.17, 13.54], [0.0, 0.6, 13.94], [3.61, 5.89, 13.94], [0.0, 4.64, 13.94], [3.61, 9.94, 13.94], [1.38, 2.17, 14.33], [2.23, 7.46, 14.33], [2.53, 4.6, 15.13], [1.07, 9.89, 15.13], [0.96, 3.65, 15.39], [2.65, 8.95, 15.39], [6.26, 6.93, 15.46], [4.57, 1.64, 15.46], [4.68, 5.99, 15.72], [6.14, 0.7, 15.72], [5.84, 8.42, 16.51], [4.99, 3.13, 16.51], [0.0, 9.99, 16.91], [3.61, 4.7, 16.91], [0.0, 5.94, 16.91], [3.61, 0.65, 16.91], [2.23, 3.13, 17.3], [1.38, 8.42, 17.3], [1.07, 0.7, 18.1], [2.53, 5.99, 18.1], [2.65, 1.64, 18.36], [0.96, 6.93, 18.36], [4.57, 8.95, 18.43], [6.26, 3.65, 18.43], [6.14, 9.89, 18.69], [4.68, 4.6, 18.69], [4.99, 7.46, 19.48], [5.84, 2.17, 19.48], [0.0, 0.6, 19.88], [3.61, 5.89, 19.88], [0.0, 4.64, 19.88], [3.61, 9.94, 19.88], [1.38, 2.17, 20.27], [2.23, 7.46, 20.27], [2.53, 4.6, 21.07], [1.07, 9.89, 21.07], [0.96, 3.65, 21.33], [2.65, 8.95, 21.33], [6.26, 6.93, 21.4], [4.57, 1.64, 21.4], [4.67, 6.0, 21.66], [6.15, 0.71, 21.65], [5.79, 8.48, 22.35], [5.02, 3.18, 22.34], [7.21, 10.0, 22.83], [3.64, 4.69, 22.83], [7.2, 5.99, 22.9], [3.65, 0.71, 22.99], [2.32, 3.14, 23.25], [1.32, 8.43, 23.29], [1.03, 0.84, 24.04], [2.58, 6.02, 23.99], [2.67, 1.67, 24.35], [0.97, 6.92, 24.36], [4.57, 8.9, 24.3], [6.27, 3.53, 24.37], [6.05, 9.98, 24.46], [4.73, 4.56, 24.63], [5.26, 7.46, 25.23], [5.71, 2.07, 25.33], [7.03, 0.55, 25.7], [3.9, 6.09, 25.55], [0.19, 4.33, 25.83], [3.68, 9.97, 25.84], [0.76, 1.68, 27.03], [2.55, 7.47, 26.14], [2.24, 3.84, 27.66], [0.82, 9.55, 26.4], [0.35, 3.4, 27.56], [2.45, 9.1, 27.06], [4.47, 5.17, 44.56], [6.27, 6.9, 43.36], [6.27, 4.1, 42.75], [4.47, 8.7, 42.3], [4.47, 5.82, 41.6], [4.47, 2.84, 41.08], [6.27, 7.82, 40.34], [6.27, 4.5, 39.74], [6.28, 10.48, 39.47], [4.47, 6.41, 38.76], [4.47, 1.76, 38.54], [4.47, 9.11, 37.91], [6.27, 3.38, 37.22], [6.27, 0.5, 36.62], [6.27, 8.21, 36.03], [4.47, 2.48, 35.34], [0.86, 9.84, 34.71], [4.47, 5.2, 34.49], [6.26, 1.12, 33.75], [6.31, 7.07, 33.51], [6.17, 3.76, 32.85], [4.46, 8.74, 32.26], [4.43, 5.65, 31.63], [4.45, 2.91, 30.74], [6.06, 7.37, 30.62], [6.52, 4.59, 29.78], [4.48, 6.2, 28.69], [0.86, 5.17, 44.56], [2.66, 6.9, 43.36], [2.66, 4.1, 42.75], [0.86, 8.7, 42.3], [0.86, 5.82, 41.6], [0.86, 2.84, 41.08], [2.66, 7.82, 40.34], [2.66, 4.5, 39.74], [2.67, 10.48, 39.47], [0.86, 6.41, 38.76], [0.86, 1.76, 38.54], [0.86, 9.11, 37.91], [2.67, 3.38, 37.22], [2.66, 0.5, 36.62], [2.67, 8.21, 36.03], [0.86, 2.48, 35.34], [4.47, 9.84, 34.71], [0.86, 5.1, 34.42], [2.67, 1.11, 33.77], [2.61, 7.06, 33.49], [2.79, 3.75, 32.86], [0.85, 8.71, 32.09], [0.91, 5.74, 31.63], [0.9, 2.79, 31.07], [2.85, 7.44, 30.57], [2.36, 4.47, 29.45], [0.82, 6.7, 28.87]], "largest_force_eV_per_A": 0.029}, "notes_on_the_results": {"warnings": ["MgTe₂O₅'s bare levels, and so the dipole, are those of its partly filled plane, and may be far from a real surface's. So may the line-up, where the crystals hardly bond.", "The crystals have begun to react or mix, and the values include that. These atoms have lost at least half of their shortest bonds to their own crystal, and are bonded to the other: 1 O of MgTe₂O₅ (from Mg to Ti)."]}, "run_times": ["structure search with the learned potential PET-MAD and D3 (166 atoms): 407 s on 16 vCPUs (AMD EPYC).", "r²SCAN+rVV10 potentials and edges of a bulk crystal in our DFT code (32 atoms): 8 s on 16 vCPUs (AMD EPYC).", "HSE06 band edges of a bulk crystal in our DFT code (32 atoms): 12 s on 60 vCPUs (AMD EPYC).", "r²SCAN+rVV10 relaxation of a slab in our DFT code, 3 runs (54 to 166 atoms): 58 to 365 s each on 16 vCPUs (AMD EPYC).", "r²SCAN+rVV10 single point of a slab in our DFT code (166 atoms): 544 s on 60 vCPUs (AMD EPYC).", "r²SCAN+rVV10 single point of a slab in our DFT code, 2 runs (54 to 112 atoms): 110 to 230 s each on 16 vCPUs (Intel Xeon)."]}